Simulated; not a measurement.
{"series": "The size of Au on a site of Ga in crystals with a gap, at the charge 0", "what_changes": "the host", "about": "These values are gathered from the members' own records, and the series may have further members that aren't given here. A pair of members is compared in the methods that have both. The methods disagree on it if two put it in opposite orders, each by more than any stated margin, and it's otherwise too close to tell if one is within that margin. Signs are counted likewise. A percentage is null where the mean size is within the margin. Agreement between methods doesn't show that they're right.", "quantities": [{"quantity": "the relaxation volume, in Å³", "methods_and_checks": ["Plane-wave PAW DFT, from supercells' stresses, with each method on its own lattice. Against measurements, and as a share of their mean size, HSE06 missed the volumes of 12 dopants in Si, Ge, GaAs and diamond by 20% on average, the pressure shifts of 16 levels in Si, Ge, GaAs and InP by 19%, and the traceless dipoles of 6 defects in Si and diamond by 26%, with every clear sign right. Most of those levels' shifts are largely the band's own. No other host was checked, and so no oxide or nitride."], "members": [{"member": "In0.5Ga0.5As ordered in (001) planes", "HSE06": 2.3, "DD-r²SCAN": 2.7, "r²SCAN": 2.9}, {"member": "crystalline InGaZnO4 with Ga and Zn ordered", "HSE06": 8.5, "DD-r²SCAN": 8.2, "r²SCAN": 8.6}, {"member": "wurtzite GaN", "HSE06": 7.7, "DD-r²SCAN": 7.7, "r²SCAN": 7.9}, {"member": "zinc-blende GaAs", "HSE06": 4.0, "DD-r²SCAN": 4.0, "r²SCAN": 4.0}, {"member": "zinc-blende GaP", "HSE06": 2.7, "DD-r²SCAN": 2.7, "r²SCAN": 2.6}, {"member": "β-Ga2O3", "HSE06": 8.5, "DD-r²SCAN": 8.4, "r²SCAN": 8.8}], "agreement": {"margin": 0.7, "all methods": {"on_each_member's_sign": {"agree": 6, "disagree": 0}, "on_each_pair's_order": {"agree": 11, "disagree": 0, "too_close_to_tell": 4}}, "DD-r²SCAN against HSE06": {"on_each_member's_sign": {"agree": 6, "disagree": 0}, "on_each_pair's_order": {"agree": 11, "disagree": 0, "too_close_to_tell": 4}, "mean_difference": 0.0, "mean_absolute_difference_as_percent_of_the_mean_size": 2.4, "mean_absolute_difference_in_changes_between_members_as_percent_of_their_mean_size": 7.3}, "r²SCAN against HSE06": {"on_each_member's_sign": {"agree": 6, "disagree": 0}, "on_each_pair's_order": {"agree": 12, "disagree": 0, "too_close_to_tell": 3}, "mean_difference": 0.183, "mean_absolute_difference_as_percent_of_the_mean_size": 3.9, "mean_absolute_difference_in_changes_between_members_as_percent_of_their_mean_size": 8.6}}}]}